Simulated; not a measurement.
{"formula": "AuScS2", "space_group": "R3m", "property": "effective masses", "method": {"name": "r²SCAN without spin–orbit coupling or phonons, as the bare bands' conductivity masses, averaged over each edge's carriers at 300 K", "program": "The DFT code and BoltzTraP2 26.3.1", "known_error": "In our tests against HSE06 with spin–orbit coupling, r²SCAN's mean masses were 8% off for the electrons of 12 semiconductors and 13% off for the holes of nine, which were mostly too light."}, "notes": ["A carrier's mass is the harmonic mean over directions.", "The distance to the next band is the least at one k-point, among the states within 0.1 eV of the edge.", "Spin–orbit coupling on its heavy atoms can change the masses markedly.", "Spin–orbit coupling splits a degenerate valence top, and can make the holes' density-of-states mass lighter.", "Coordinates of k are in the reciprocal axes of the conventional cell."], "caution": "The crystal's structure or ground state is in some doubt; see the notes after the results.", "structure": {"cell": {"a": 3.737, "c": 20.407}, "sites": [["Au", "3a", 0, 0, 0], ["Sc", "3a", 0, 0, 0.1524], ["S", "3a", 0, 0, 0.4129], ["S", "3a", 0, 0, 0.886]], "relaxed_in": "r²SCAN", "starting_structure": "a guess, made by putting other elements into another crystal's structure, and relaxing or resizing it with learned potentials"}, "values": {"electron_mass_mₑ": 0.47, "electron_masses_by_direction_mₑ": {"in the ab plane": 0.48, "along c": 0.46}, "electron_density_of_states_mass_mₑ": 1.3, "effective_density_of_conduction_states_at_300_K_per_cm3": 3.8e+19, "conduction_bottom_at": "zone-boundary point k = (0, 0.5, 1)", "distance_to_the_next_conduction_band_eV": 2.05, "hole_mass_mₑ": 0.6, "hole_masses_by_direction_mₑ": {"in the ab plane": 0.6, "along c": 0.61}, "hole_density_of_states_mass_mₑ": 1.0, "effective_density_of_valence_states_at_300_K_per_cm3": 2.5e+19, "valence_top_at": "Γ", "distance_to_the_next_valence_band_eV": 0.0}, "ground_state": {"method": "r²SCAN", "program": "dft", "energy_above_hull_meV_per_atom": 162, "magnetic_order": "none"}, "notes_on_the_results": {"notes": ["Two bands meet at the valence top.", "The remaining notes are on the crystal's structure and ground state.", "Learned potentials relaxed some other structures of this formula and put them higher, and DFT didn't calculate them, so one may still be lower.", "At its size, the gap in r²SCAN is typically 20 to 40% too narrow, by our tests, and can be under half the real one."]}, "run_times": {"this_property": ["r²SCAN single point with band energies, 6 runs (4 atoms, 338 k-points): from 8 s (bands at 80 k-points) to 18 s (bands at 320 k-points) on 4 vCPUs (AMD EPYC), summing to 83 s.", "BoltzTraP2, band interpolation and Boltzmann transport (4 atoms, 3 bands, 629 irreducible k-points): 37 s on 4 vCPUs (AMD EPYC).", "Together these used 8.0 vCPU-minutes."]}}